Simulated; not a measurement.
{"material": "P-6m2 TaN(10-10) on Cmcm SnSe(010)", "family": "metals on semiconductors and insulators", "design": {"substrate": "SnSe Cmcm", "film": "TaN P-6m2", "fit": 1}, "method": "One abrupt interface between two stoichiometric slabs in vacuum, at 0 K, with the film strained to the substrate. Indices are on the axes of each space group's standard setting. Each crystal was relaxed beforehand in r²SCAN+rVV10 in VASP. The learned potential PET-MAD ranked its faces and endings, and with D3 chose the arrangement, and but for magnetic metals and some other magnets set the film's thinning and inner displacements and each slab's far face, which DFT holds as they are. r²SCAN+rVV10 in our DFT code (PAW, 480 eV, dipole correction) relaxed up to 6 Å on each side of the interface, and the same atoms of each slab alone, for up to three pairs of endings. The values are those of the pair with the highest work of separation less the cost of its two cuts, which is the potential's less what the bare slabs gain in DFT. Band edges are those of the unstrained bulk crystals in HSE06, plus any spin–orbit shift from r²SCAN in VASP, lined up by the atoms' potentials in each slab's middle, and followed to the interface along any field there.", "check_against_measurements": {"summary": "The barriers were compared with published measurements on 249 pairs, whatever face was measured and with a pair's two barriers related by its measured gap, and were 0.45 eV off for electrons and 0.53 for holes (root mean square), with the largest misses on wide gaps. Their differences between two substrates under one metal beat predicting none, though for electrons only narrowly without the gaps of over 5 eV, but those between two metals on one substrate didn't: they were 0.44 eV off against 0.38, though 70% of those measured at 0.2 eV or more had the right sign. The works were compared with those of 62 pairs, mostly from liquid drops on ceramics or glass and then raised by 28% (the median by which the solid metals' calculated surface energies exceed their liquids' measured surface tensions), and were 0.76 J/m² too high on average, most of all on nitrides, SiC and diamond, and their differences were worse than predicting none (1.04 against 0.54 J/m²). The dipole is unchecked. Where two metals' barriers were calculated to differ by 0.65 eV or more, the measured difference was typically a third of that, so a ranking of metals is the calculation's, and may not hold in real contacts. The 25 electron barriers that were calculated at 0.6 eV or less, with 1.5 eV or more for holes, were 0.5 eV too low on average. About a fifth of the library was added after this comparison: most of its magnets, ordered alloys and semimetals, every crystal of over 24 atoms, and those with Pr, Nd or a noble gas. Eleven electron barriers with those metals, seven of them Cr's, were then 0.77 eV off, or 0.43 without Cr on BN, which was 2.2 eV too low. Three more were stopped unfinished.", "properties": {"electron barrier": {"bar": "missed, with an error in a change of substrate of 0.63 eV, against a bar of 0.40 and 1.31 for predicting no change", "least_change_taken_as_resolved": "0.65 eV"}, "hole barrier": {"bar": "missed, with an error in a change of substrate of 0.80 eV, against a bar of 0.40 and 1.71 for predicting no change", "least_change_taken_as_resolved": "0.8 eV"}}, "failed": {"a barrier's change between two metals on one substrate": "an error of 0.44 eV, against a bar of 0.40 and 0.38 for predicting no change", "work of separation": "an error in a change of 1.04 J/m², against a bar of 0.45 and 0.54 for predicting no change"}}, "known_limit": "Against measurements of liquid metals on crystals with a gap, this method's works of separation did worse than predicting no change. They are those of ideal, clean faces, and can be many times the measured ones, above all on diamond, SiC and nitrides. Our DFT code often warns that a k-mesh, which is shifted off Γ, lacks the crystal's symmetry. For 107 bulk crystals with that warning, the HSE06 gaps were within 0.1 eV of VASP's. Its effect on the slabs is untested.", "warnings": ["Nothing tests how far the two crystals would react in time, or whether this interface could be grown. Other faces, endings or oxygen contents can give very different values."], "caution": "Some of these results are doubtful; see the notes after them.", "substrate": {"formula": "SnSe", "space_group": "Cmcm", "lattice_lengths_A": [4.255, 11.738, 4.228], "face": "(010)", "cells_in_the_ending": 1, "outer_planes_before_relaxing": "SnSe, SnSe at 2.8 Å", "on_the_relaxed_bare_face": "each element's outermost atom lies at a depth of 0.0 Å for Sn and 0.3 Å for Se", "hse06_gap_eV": 0.49, "r2scan_rvv10_gap_without_spin_orbit_coupling_eV": 0.32, "spin_orbit_coupling_included": true, "bare_ionisation_energy_eV": 4.44, "bare_electron_affinity_eV": 3.95}, "film": {"formula": "TaN", "space_group": "P-6m2", "lattice_lengths_A": [2.931, 2.931, 2.881], "face": "(10-10)", "cells_in_the_ending": 1, "outer_planes_before_relaxing": "N, Ta at 0.8 Å, N at 2.5 Å", "on_the_relaxed_bare_face": "each element's outermost atom lies at a depth of 0.0 Å for N and 0.6 Å for Ta", "note": "The lattice lengths are the unstrained crystal's, and the bare levels the strained film's.", "bare_work_function_eV": 5.38}, "fit": "2 cells of TaN(10-10) on 1 of SnSe(010), with [1-21-3] along [001], in 18.0 Å² and 36 atoms; the film is strained by +4.2% and +2.3% in the plane and −1.0% along its normal", "values": {"electron_barrier_eV": 0.5, "hole_barrier_eV": -0.01, "work_of_separation_J_per_m2": 0.9, "shortest_distance_across_A": 2.97, "interface_dipole_eV": 0.93}, "standard_errors": {"electron_barrier_eV": 0.2, "hole_barrier_eV": 0.2, "interface_dipole_eV": 0.2}, "definitions": {"electron_barrier_eV": "The substrate's conduction edge less the Fermi level.", "hole_barrier_eV": "The Fermi level less the substrate's valence edge.", "work_of_separation_J_per_m2": "The energy to part the interface into two relaxed slabs, with the film still strained.", "shortest_distance_across_A": "The shortest distance between an atom of the substrate and one of the film.", "interface_dipole_eV": "How far joining raises the film's levels against the substrate's, from where a common vacuum level puts them.", "standard_errors": "Rough allowances for tied endings, a field in a slab, charge in r²SCAN's bands or a semimetal's gap on the k-mesh. They aren't statistical, and leave out the method's own error."}, "search": ["the learned potential PET-MAD, with D3's dispersion, relaxed 32 placings, and has a work of separation of 0.92 J/m² for this one", "SnSe ends, before relaxing and in one cell of its face, in SnSe, SnSe at 2.8 Å", "TaN ends, before relaxing and in one cell of its face, in N, Ta at 0.8 Å, N at 2.5 Å"], "other_endings": [], "bonding": "shortest distance across 2.97 Å (N–Sn, the film's atom first); contacts within 1.17 times their covalent radii and 0.7 Å of both atoms' shortest: Ta–Sn 5.6 per nm² at 3.04 Å, Ta–Se 5.6 per nm² at 3.27 Å", "structure": {"cell_A": [[4.228, 0.0, 0.0], [0.0, 4.255, 0.0], [0.0, 0.0, 48.0]], "symbols": "Sn Se Se Sn Sn Se Se Sn Sn Se Se Sn Sn Se Se Sn Ta N Ta N Ta N Ta N Ta N Ta N Ta N Ta N Ta N Ta N", "substrate_atoms": 16, "positions_from_the_learned_potential_A": [[0.92, 4.09, 7.15], [3.19, 2.06, 7.39], [1.07, 4.18, 9.85], [3.02, 1.94, 10.1], [1.06, 2.13, 13.08], [3.17, 0.0, 13.33], [1.06, 2.13, 15.79], [3.17, 0.0, 16.04], [1.06, 0.0, 18.95], [3.17, 2.13, 19.2], [1.06, 0.0, 21.66], [3.17, 2.13, 21.9], [1.03, 1.72, 24.81], [3.15, 4.13, 25.12], [1.03, 1.99, 27.55], [3.13, 3.72, 27.87], [1.03, 2.12, 40.85], [3.14, 2.12, 40.11], [4.2, 3.18, 38.42], [2.08, 3.18, 37.57], [1.03, 2.11, 35.91], [3.15, 2.11, 35.07], [4.21, 3.18, 33.39], [2.09, 3.17, 32.58], [3.15, 4.24, 30.84], [3.15, 2.12, 30.23], [3.14, 4.25, 40.85], [1.03, 4.25, 40.11], [2.09, 1.05, 38.42], [4.2, 1.05, 37.57], [3.14, 4.24, 35.91], [1.03, 4.24, 35.07], [2.09, 1.05, 33.39], [4.21, 1.05, 32.57], [1.04, 2.11, 30.79], [1.03, 4.22, 30.24]], "relaxed_positions_A": [[0.92, 4.09, 7.15], [3.19, 2.06, 7.39], [1.07, 4.18, 9.85], [3.02, 1.94, 10.1], [1.06, 2.13, 13.08], [3.17, 0.0, 13.33], [1.06, 2.13, 15.79], [3.17, 0.0, 16.04], [1.06, 0.0, 18.95], [3.17, 2.13, 19.2], [1.06, 0.0, 21.66], [3.17, 2.13, 21.9], [1.04, 1.77, 24.82], [3.16, 4.16, 25.11], [1.04, 2.01, 27.55], [3.15, 3.8, 27.82], [1.03, 2.11, 40.86], [3.14, 2.11, 40.11], [4.2, 3.17, 38.42], [2.09, 3.17, 37.57], [1.03, 2.1, 35.91], [3.15, 2.1, 35.07], [4.2, 3.17, 33.4], [2.08, 3.16, 32.59], [3.15, 4.23, 30.83], [3.14, 2.11, 30.27], [3.14, 4.24, 40.86], [1.03, 4.24, 40.11], [2.09, 1.04, 38.42], [4.2, 1.04, 37.57], [3.15, 4.23, 35.91], [1.03, 4.23, 35.07], [2.09, 1.04, 33.4], [4.21, 1.05, 32.59], [1.03, 2.1, 30.82], [1.03, 4.22, 30.28]], "largest_force_eV_per_A": 0.055}, "notes_on_the_results": {"warnings": ["The Fermi level has reached r²SCAN's own valence band, whose carriers hold it back, so the barriers are less sure. The edges are read just behind the relaxed atoms.", "A negative barrier's size isn't reliable, since the edges were corrected after the charge had settled, and the k-mesh misses the band's extremum. It means that there is little or no barrier, and that the other is about the gap."]}, "run_times": ["structure search with the learned potential PET-MAD and D3 (36 atoms): 93 s on 16 vCPUs (AMD EPYC).", "r²SCAN+rVV10 potentials and edges of a bulk crystal in our DFT code (4 atoms): 6 s on 16 vCPUs (AMD EPYC).", "HSE06 band edges of a bulk crystal in our DFT code (4 atoms): 9 s on 16 vCPUs (AMD EPYC).", "r²SCAN+rVV10 relaxation of a slab in our DFT code, 3 runs (16 to 36 atoms): 37 to 94 s each on 16 vCPUs (AMD EPYC).", "r²SCAN+rVV10 single point of a slab in our DFT code, 3 runs (16 to 36 atoms): 17 to 63 s each on 16 vCPUs (AMD EPYC)."]}